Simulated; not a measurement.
{"formula": "CrRu6Ga5", "space_group": "Immm", "property": "orbital make-up of the electronic states", "method": {"name": "r²SCAN, with Löwdin's projections of the states", "program": "our DFT code", "known_error": "In our tests on 61 crystals, our DFT code and VASP agreed within 0.05 eV on a centre and 1 point on a share nine times in ten, but another choice of orbitals often changes a share by 10 to 60% of itself, and typically moves a centre by 0.1 eV, or by 0.3 for an early metal's d and 0.7 for a metal's p."}, "notes": ["Our DFT code projects the states on free atoms' orbitals, made orthogonal by Löwdin's method, and our own script averages over energy, so counts and shares are approximate.", "A shell's centre is the mean energy of the middle 80% of its filled states, over all its element's atoms, and its marks are the means around their 10% and 90% points. Its count includes its share of the bonds, so a formally empty shell has one too.", "Energies are from the Fermi level, and states are counted down to −12 eV, or −17 for Cr 3d, Ga 4s and Ga 4p. A shell may have gaps between its marks, so its centre is a mean and needn't be a level. Weight in a distant band can pull a mark far out, and the centre too.", "Densities of states are of both spins, and are converged to about 5%, except beside narrow peaks and in dips. Those at the Fermi level are averaged over about 0.1 eV, so beside a steep edge they take in its tail.", "The rest of the states lies in shells that aren't named, such as most elements' outer s, or in no orbital, as between the atoms. Most metals' empty p shells aren't projected on, so their neighbours' counts and shares take in part of that weight.", "The remaining notes are on the crystal's structure and ground state.", "r²SCAN can give a metal moments that are too large, or that the real one lacks, and can choose the wrong order."], "values": {"filled_shells": {"Cr 3d": {"electrons_per_atom": 4.8, "centre_eV": -1.88, "lower_mark_eV": -4.3, "upper_mark_eV": -0.3}, "Ru 4d": {"electrons_per_atom": 7.4, "centre_eV": -2.16, "lower_mark_eV": -4.8, "upper_mark_eV": -0.4}, "Ga 4s": {"electrons_per_atom": 1.0, "centre_eV": -7.37, "lower_mark_eV": -9.4, "upper_mark_eV": -3.9}, "Ga 4p": {"electrons_per_atom": 2.1, "centre_eV": -3.81, "lower_mark_eV": -7.6, "upper_mark_eV": -1.1}}, "states_at_the_fermi_level_per_eV_per_atom": 0.74, "mean_states_per_eV_per_atom_in_ranges_from_the_fermi_level": {"−1.5 to 0 eV": 1.17, "−0.3 to 0 eV": 1.1, "0 to 0.3 eV": 0.53, "0 to 1.5 eV": 0.36}, "shares_at_the_fermi_level_percent": {"Ru 4d": 79, "Cr 3d": 9, "Ga 4p": 8, "Ga 4s": 1, "the rest": 4}, "states_at_the_fermi_level_per_eV_per_atom_of_its_element": {"Cr 3d": 0.78, "Ru 4d": 1.16, "Ga 4s": 0.02, "Ga 4p": 0.14}}, "structure": {"cell": {"a": 4.246, "b": 5.993, "c": 12.712}, "sites": [["Cr", "2a", 0, 0, 0], ["Ru", "4h", 0, 0.2427, 0.5], ["Ru", "8l", 0, 0.2533, 0.1683], ["Ga", "2d", 0.5, 0, 0.5], ["Ga", "4i", 0, 0, 0.3315], ["Ga", "4j", 0.5, 0, 0.159]], "relaxed_in": "r²SCAN", "starting_structure": "a guess, made by putting other elements into another crystal's structure, and relaxing or resizing it with learned potentials"}, "ground_state": {"method": "r²SCAN", "program": "our DFT code", "energy_above_hull_meV_per_atom": 0, "magnetic_order": "ferromagnetic"}, "notes_on_the_results": {"notes": ["Within 1.5 eV of the Fermi level the density of states, per eV and atom and averaged over about 0.1 eV, is highest (1.32) at −0.50 eV. Within 1.5 eV of the Fermi level it is lowest (0.24) at +0.90 eV."]}, "run_times": {"this_property": ["Our DFT code, r²SCAN single point with density of states (12 atoms, 9×9×9 k-mesh, 16×16×16 k-mesh for the density of states, spin-polarised): 2.3 min on 16 vCPUs (AMD EPYC)."]}}